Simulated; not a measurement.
{"series": "Local modes of Si_C in 4H-SiC, by charge", "what_changes": "the charge", "about": "These values are gathered from the members' own records, and the series may have further members that aren't given here. A pair of members is compared in the methods that have both. The methods disagree on it if two put it in opposite orders, each by more than any stated margin, and it's otherwise too close to tell if one is within that margin. Signs are counted likewise. A percentage is null where the mean size is within the margin. Agreement between methods doesn't show that they're right.", "quantities": [{"quantity": "the harmonic wavenumber of the highest local vibrational mode of the defect's light atoms and their neighbours, in cm⁻¹", "methods_and_checks": ["Plane-wave PAW DFT in VASP, by finite displacements, in cells of 64 to 224 sites. Each method relaxes the defect itself, on one fixed lattice. A mode counts as local only outside the host's phonon bands, so a defect with none may still vibrate faster than one whose mode lies in a gap between them. Another method's value is for the mode that is highest in r²SCAN, though it may not be that method's own highest. It's r²SCAN's value times their ratio, which may be from a smaller cell or fewer k-points. A small v is a vacancy. For modes of heavier atoms, r²SCAN passed a check against 45 measured lines in semiconductors, with none in an oxide. It found no mode for one. Its harmonic values of the rest were 2.0% off on average and 9% at worst, and its changes between defects in one host were 8% off, with the right sign in 269 of the 270 that were over 3%. HSE06 was about 2% off, and PBEsol and RPBE 3 to 4% too low."], "members": [{"member": "0", "note": "In r²SCAN it lies in the gap between the host's phonon bands, from 627 to 740 cm⁻¹. The light atom with the largest share is Si (44%), which is nearest to Si at 2.14 Å and Si at 2.14 Å.", "r²SCAN": 680.0, "HSE06": 679.0, "PBEsol": 659.0, "RPBE": 667.0}, {"member": "+1", "note": "In r²SCAN it lies in the gap between the host's phonon bands, from 627 to 740 cm⁻¹. The light atom with the largest share is Si (45%), which is nearest to Si at 2.15 Å and Si at 2.16 Å. It's sensitive to the cell's size.", "r²SCAN": 670.0, "PBEsol": 649.0, "RPBE": 657.0}], "agreement": {"margin": 10.0, "all methods": {"on_each_member's_sign": {"agree": 2, "disagree": 0}, "on_each_pair's_order": {"agree": 0, "disagree": 0, "too_close_to_tell": 1}}, "PBEsol against r²SCAN": {"on_each_member's_sign": {"agree": 2, "disagree": 0}, "on_each_pair's_order": {"agree": 0, "disagree": 0, "too_close_to_tell": 1}, "mean_difference": -21.0, "mean_absolute_difference_as_percent_of_the_mean_size": 3.1, "mean_absolute_difference_in_changes_between_members_as_percent_of_their_mean_size": null}, "RPBE against r²SCAN": {"on_each_member's_sign": {"agree": 2, "disagree": 0}, "on_each_pair's_order": {"agree": 0, "disagree": 0, "too_close_to_tell": 1}, "mean_difference": -13.0, "mean_absolute_difference_as_percent_of_the_mean_size": 1.9, "mean_absolute_difference_in_changes_between_members_as_percent_of_their_mean_size": null}}}]}